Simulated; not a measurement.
{"property": "how strain changes a point defect's energies", "host": "wurtzite ZnO", "formula": "ZnO", "defect": "Sb on a site of Zn", "symbol": "Sb_Zn", "method": "Plane-wave PAW DFT, in a supercell of 140 sites with one k-point away from Γ, Gaussian smearing of 0.01 eV and no symmetry, at 0 K and without vibrations, dispersion or spin–orbit coupling. Each charge starts from its own lowest site, structure and spin, which a search of many sites, rebonded shapes and random moves had found in r²SCAN and HSE06, without strain. HSE06 relaxed the atoms to 0.005 eV/Å without strain, and to 0.01 at each strain of the series. DD-r²SCAN and r²SCAN each moved the atoms again, without strain. Each method has its own lattice and elastic constants, and its cutoff's middle is 510 eV in HSE06, 570 eV in DD-r²SCAN and 570 eV in r²SCAN. DD-r²SCAN is a dielectric-dependent global hybrid on r²SCAN, whose 23.1% of exact exchange is the inverse of r²SCAN's optical permittivity. Each relaxed cell was searched for lower electronic states. A strained one starts from the unstrained structure and magnetic order, so another form may come lower under strain. Dipoles come from the stress less the perfect supercell's, averaged over the defect's own symmetry. Charged formation energies have Kumagai and Oba's correction, with r²SCAN's static permittivity and its slope in the strain. Their dipoles take the band edge's own slope, in place of the program's estimated offset.", "known_error": "Against measurements, and as a share of their mean size, HSE06 missed the volumes of 12 dopants in Si, Ge, GaAs and diamond by 20% on average, the pressure shifts of 16 levels in Si, Ge, GaAs and InP by 19%, and the traceless dipoles of 6 defects in Si and diamond by 26%, with every clear sign right. Most of those levels' shifts are largely the band's own. No other host was checked, and so no oxide or nitride.", "definitions": "Strain and stress are positive in tension. The conventional cell's a lies along x and its b in the plane of x and y, and tensors are listed as xx, yy, zz, yz, xz and xy. The elastic dipole is minus the formation energy's slope in the strain, with the atoms' chemical potentials fixed. The relaxation volume is that energy's slope in the pressure, where 1 Å³ is 6.24 meV/GPa. It's the crystal's change of volume at a fixed number of sites. An atom's listed neighbours are only its nearest, and may leave out bonds that are over about a tenth longer. A charged defect's values depend on where its electrons go, and have the Fermi level tied to the valence band's top unless they name the conduction band. Where a strain splits either edge, dipoles and slopes take its mean, while the series takes the highest valence state and the lowest conduction one. Under biaxial strain the crystal is a film on the named plane with a free face, and under uniaxial stress a bar along the named direction with free sides, both by linear elasticity. Slopes are for the printed orientation under each equivalent plane or direction. The series takes at each sign the one that lowers the energy most, as if the defect could turn. Each charge is oriented and turned by itself, so the difference of two charges' printed slopes needn't be a level's. The values hold only for the printed form and its copies under the host's symmetry. Any form on an unlike site or along an unlike bond (basal instead of along c, or the reverse) wasn't strained, though it can lie close in energy and have slopes of the other sign.", "notes": ["At a biaxial strain of -2% in HSE06, the charge +1 may have changed its form, as an atom moved 0.37 Å.", "At a biaxial strain of +2% in HSE06, the charge +1 may have changed its form, as an atom moved 0.33 Å."], "host_crystal": {"space_group": "P6_3mc", "a_b_c_Å": {"HSE06": [3.249, 3.249, 5.221], "DD-r²SCAN": [3.226, 3.226, 5.176], "r²SCAN": [3.236, 3.236, 5.211]}, "volume_per_atom_Å3": {"HSE06": 11.94, "DD-r²SCAN": 11.66, "r²SCAN": 11.81}, "bulk_modulus_GPa": {"HSE06": 145, "DD-r²SCAN": 158, "r²SCAN": 150}, "elastic_constants_in_HSE06_GPa": {"C11": 213, "C12": 121, "C13": 105, "C33": 219, "C44": 43, "C66": 46}, "band_gap_eV": {"HSE06": 2.52, "DD-r²SCAN": 3.41, "r²SCAN": 1.26}, "gap_under_pressure_meV_per_GPa": {"HSE06": 16.1, "DD-r²SCAN": 15.4, "r²SCAN": 10.3}, "dipole_to_add_per_unit_charge_for_the_conduction_band_in_HSE06_eV": [1.6, 1.6, 3.6, 0.0, 0.0, 0.0]}, "states": [{"charge": 3, "net_spin_μB": 0, "structure_in_HSE06": {"point_group_within_0.1_Å": "3m", "in_words": "One Sb has 5 O at 1.92 to 2.07 Å, and lies 0.30 Å from a site of Zn, which in the perfect crystal has 4 neighbours at a mean 1.98 Å. The host's other largest moves are O by 0.86 Å, Zn by 0.50 Å and O by 0.32 Å.", "nearest_atoms_Å": ["Sb 0.00 0.00 0.00", "O 0.00 1.91 -0.21", "O 1.65 -0.96 -0.21", "O -1.65 -0.96 -0.21", "O 0.00 0.00 1.97", "O 0.00 0.00 -2.07", "Zn 0.00 0.00 -5.42"]}, "Bader_charges_and_volumes_in_HSE06": "Sb +2.95 e and 10.7 Å³; the perfect host's O -1.31 e and 13.4 Å³; the perfect host's Zn +1.31 e and 10.4 Å³", "elastic_dipole_eV": {"HSE06": [20.7, 20.7, 12.9, 0.0, 0.0, 0.0], "DD-r²SCAN": [21.5, 21.5, 13.3, 0.0, 0.0, 0.0], "r²SCAN": [21.9, 21.9, 14.6, 0.0, 0.0, 0.0]}, "relaxation_volume_Å3": {"HSE06": 19.8, "DD-r²SCAN": 18.8, "r²SCAN": 20.7}, "relaxation_volume_with_the_Fermi_level_at_the_conduction_band_Å3": {"HSE06": 27.6, "DD-r²SCAN": 26.3, "r²SCAN": 25.6}, "slopes_of_the_formation_energy": {"meV_per_%_of_biaxial_strain": {"(0 0 1)": {"HSE06": -289, "DD-r²SCAN": -294, "r²SCAN": -290}}, "meV_per_%_of_strain_under_uniaxial_stress": {"[1 0 0], [1 1 0], [0 1 0]": {"HSE06": -82, "DD-r²SCAN": -81, "r²SCAN": -76}}}}, {"charge": 1, "net_spin_μB": 0, "structure_in_HSE06": {"point_group_within_0.1_Å": "m", "in_words": "One Sb has 4 O at 2.03 to 2.12 Å, and lies 0.24 Å from a site of Zn, which in the perfect crystal has 4 neighbours at a mean 1.98 Å.", "nearest_atoms_Å": ["Sb 0.00 0.00 0.00", "O -1.67 0.97 -0.62", "O -0.29 -1.94 -0.81", "O 1.53 1.23 -0.80", "O -0.28 0.16 2.09"]}, "Bader_charges_and_volumes_in_HSE06": "Sb +2.01 e and 16.6 Å³", "elastic_dipole_eV": {"HSE06": [9.2, 11.3, 10.9, 0.9, -1.6, 1.8], "DD-r²SCAN": [9.1, 11.5, 11.5, 1.1, -1.9, 2.1], "r²SCAN": [10.1, 11.8, 12.0, 0.8, -1.4, 1.4]}, "relaxation_volume_Å3": {"HSE06": 11.6, "DD-r²SCAN": 10.9, "r²SCAN": 12.1}, "relaxation_volume_with_the_Fermi_level_at_the_conduction_band_Å3": {"HSE06": 14.2, "DD-r²SCAN": 13.4, "r²SCAN": 13.7}, "slopes_of_the_formation_energy": {"meV_per_%_of_biaxial_strain": {"(0 0 1)": {"HSE06": -101, "DD-r²SCAN": -88, "r²SCAN": -97}}, "meV_per_%_of_strain_under_uniaxial_stress": {"[1 0 0], [0 1 0]": {"HSE06": -13, "DD-r²SCAN": -6, "r²SCAN": -13}, "[1 1 0]": {"HSE06": -58, "DD-r²SCAN": -60, "r²SCAN": -50}}}}], "levels": [{"transition": "(+3/+1)", "above_the_valence_band_eV": {"HSE06": 1.55, "DD-r²SCAN": 1.99, "r²SCAN": 0.54}, "growth_of_its_distance_from_the_valence_band_meV_per_GPa": {"HSE06": -26, "DD-r²SCAN": -25, "r²SCAN": -27}, "growth_of_its_distance_from_the_conduction_band_meV_per_GPa": {"HSE06": 42, "DD-r²SCAN": 40, "r²SCAN": 37}}], "agreement_of_the_methods": "Each of the defect's volumes and slopes has 3 methods. Of the 11 that aren't close to zero, they agree on every sign, and their range is a median 9% of the largest size. They agree on the order of the charges' volumes.", "series_in_HSE06": {"hydrostatic_pressure": {"volume_change_%": [-1.5, 0.0, 1.5], "pressure_GPa": [2.25, 0.0, -2.1], "band_gap_eV": [2.559, 2.524, 2.489], "charge_+3": {"change_in_formation_energy_meV": [264, 0, -262], "the_same_at_the_conduction_band_meV": [368, 0, -367], "mean_distance_from_Sb_to_its_5_nearest_O_Å": [1.955, 1.959, 1.962]}, "charge_+1": {"change_in_formation_energy_meV": [157, 0, -155], "the_same_at_the_conduction_band_meV": [192, 0, -190], "mean_distance_from_Sb_to_its_4_nearest_O_Å": [2.088, 2.096, 2.105]}, "(+3/+1)_above_the_valence_band_eV": [1.498, 1.551, 1.605]}, "biaxial_strain_on_(0 0 1)": {"strain_%": [-2.0, -1.0, 0.0, 1.0, 2.0], "stress_GPa": [-4.88, -2.39, 0.0, 2.27, 4.43], "volume_change_per_unit_strain": 1.04, "band_gap_eV": [2.508, 2.519, 2.524, 2.523, 2.516], "rise_of_the_valence_top_beyond_its_mean_slope_meV": [2, 1, 0, 1, 3], "charge_+3": {"change_in_formation_energy_meV": [554, 282, 0, -293, -594], "the_same_at_the_conduction_band_meV": [506, 267, 0, -296, -618], "mean_distance_from_Sb_to_its_5_nearest_O_Å": [1.953, 1.956, 1.959, 1.961, 1.963]}, "charge_+1": {"change_in_formation_energy_meV": [145, 84, 0, -132, -307], "the_same_at_the_conduction_band_meV": [129, 79, 0, -133, -315], "mean_distance_from_Sb_to_its_4_nearest_O_Å": [2.112, 2.091, 2.096, 2.113, 2.117]}, "(+3/+1)_above_the_valence_band_eV": [1.346, 1.452, 1.551, 1.632, 1.694]}, "uniaxial_stress_along_[1 0 0]_unless_another_is_named": {"strain_%": [-1.0, 0.0, 1.0], "stress_GPa": [-1.33, 0.0, 1.3], "volume_change_per_unit_strain": 0.29, "band_gap_eV": [2.506, 2.524, 2.507], "rise_of_the_valence_top_beyond_its_mean_slope_meV": [17, 0, 16], "charge_+3": {"change_in_formation_energy_meV": [130, 0, -35], "the_same_at_the_conduction_band_meV": [76, 0, -86], "mean_distance_from_Sb_to_its_5_nearest_O_Å": [1.958, 1.959, 1.959]}, "charge_+1": {"direction": ["[1 0 0]", null, "[1 1 0]"], "change_in_formation_energy_meV": [29, 0, -49], "the_same_at_the_conduction_band_meV": [11, 0, -66], "mean_distance_from_Sb_to_its_4_nearest_O_Å": [2.093, 2.096, 2.099]}, "(+3/+1)_above_the_valence_band_eV": [1.5, 1.551, 1.544]}}, "run_times": ["HSE06 relaxation and search for lower states of the perfect supercell, in the DFT code (140 atoms): 24 s on one H200.", "HSE06 relaxation and search for lower states, in the DFT code, 2 runs (140 atoms): 28 to 37 s each on one H100.", "HSE06 relaxations and searches for lower states under strain of the perfect supercell, in the DFT code (140 atoms): 40 s on one H100.", "HSE06 relaxations and searches for lower states under strain of the perfect supercell, in the DFT code, 3 runs (140 atoms): 40 to 72 s each on one H200.", "HSE06 relaxations and searches for lower states under strain, in the DFT code, 2 runs (140 atoms): 176 to 230 s each on one H100.", "DD-r²SCAN relaxation and search for lower states of the perfect supercell, in the DFT code (140 atoms): 31 s on one H200.", "DD-r²SCAN relaxation and search for lower states, in the DFT code, 2 runs (140 atoms): 38 to 49 s each on one H100.", "r²SCAN relaxation and search for lower states of the perfect supercell, in the DFT code (140 atoms): 112 s on 8 vCPUs (AMD EPYC).", "r²SCAN relaxation and search for lower states, in the DFT code, 2 runs (140 atoms): 120 to 156 s each on 8 vCPUs (AMD EPYC)."]}